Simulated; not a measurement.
{"property": "nucleation of a metal on a surface: a small cluster, flat against heaped", "metal": "Sn", "atoms": 3, "substrate": "α-cristobalite SiO₂(101) with 4.9 single silanols per nm²", "series": ["Sn clusters on α-cristobalite SiO₂(101) with 4.9 single silanols per nm², by the number of atoms", "Clusters of 3 atoms on α-cristobalite SiO₂(101) with 4.9 single silanols per nm², by the metal", "Clusters of 3 Sn atoms, by the substrate"], "slab": "The slab was cut from the bulk crystal, with two sheets of tetrahedra. Its lowest layers are held at the bulk's places, and their cut bonds are capped with H. Its top was annealed with the learned potential PET-MAD-S 1.6, and r²SCAN+rVV10 then chose among several forms. Its cell has 112 atoms.", "method": "Plane-wave PAW DFT, with a dipole correction, a 2×2 k-mesh and 0.03 eV of Gaussian smearing, from which the energies are extrapolated to none. r²SCAN+rVV10 (cutoff 570 eV) chose the structures. PBEsol (510 eV) and rev-vdW-DF2 (510 eV) relaxed those again wherever they give a value, with no wider search. All are on r²SCAN+rVV10's lattice. In the DFT code each final energy had a search for lower electronic states with collinear spins, which doesn't try every magnetic order. There is no spin–orbit, zero-point or thermal term, and no vibrations were calculated. The free atom is in each method's lowest state, which needn't be the real atom's.", "search": "The learned potentials PET-MAD-S v1.6.0 and PET-OMat-S v1.0.0 (with D3) and a third one relaxed 390 random, grown and altered starts, and any that split or came within 4.3 Å of its periodic image was dropped. r²SCAN+rVV10 at 450 eV on a 1×1 k-mesh shifted off Γ began to relax 17 of their low structures, and went on with 8, of which 3 had the full settings. A potential also chose some of the relaxations' steps, but every structure here ends on DFT's own forces (at most 0.06 eV/Å, or 0.08 in the other relaxed methods).", "definitions": "A cluster is heaped if an atom sits on top of others, or stands over 1.2 Å above one and clearly further from the slab, so an upright one counts. Any other is called flat, and can be tilted, puckered or even three-dimensional. Either may be a saddle. One under which a bond of the slab has parted counts apart, as reacted. Reactions, alloying and defects weren't searched for. But for their difference, the energies are of the lower of flat and heaped, and a positive binding is a gain.", "known_errors": "This method missed our own marks against measurements. In r²SCAN+rVV10, dimers' binding on metals had a median error of 47% (0.09 eV; always guessing the measured median gives 34%), too strong in 6 of 14, with the right sign in 10 of 11 changes over 0.1 eV. Lone atoms' binding, nearly all on metals, had a median error of 26% (0.53 eV; always guessing the measured median gives 15%), too strong in 21 of 26, with the right sign in 48 of 62 changes over 0.1 eV. Whether the flat cluster of six is the lower gave the observed wetting in 50 of 59 pairs, and wrongly said 'wets' in 9 and 'does not wet' in 0, while guessing that metals alone are wetted gets 50. No nitride, silica or passivated face was among these. A search of twice the effort from another seed, on 25 random pairs of this sort, ended over 0.1 eV lower for 8 of 129 structures and as much higher for 1 (by at most 1.2 eV, or 11% of that one's binding against free atoms). It found 6 forms that the first hadn't, and missed 3. With a denser mesh (and a metal one layer thicker) or a wider sheet, the binding per atom of 12 clusters of four against free atoms moved by at most 0.09 eV (2%). Heaped less flat moved by at most 0.11 eV (10% of its mean size), but for one case whose new search missed the lowest heap, by 2.0 eV.", "doubts": ["Some of these results are doubtful; see the notes after them."], "note": "Its flat form's atoms differ in height by 1.4 Å, so that form isn't a level layer.", "energies_eV": {"heaped less flat, for the whole cluster (positive if flat is lower)": {"r²SCAN+rVV10": 0.08, "PBEsol": -0.01, "rev-vdW-DF2": 0.07}, "binding per atom, against lone adatoms": {"r²SCAN+rVV10": 1.26, "PBEsol": 1.42, "rev-vdW-DF2": 1.37}, "binding of the last atom, against a lone adatom": {"r²SCAN+rVV10": 2.14, "PBEsol": 2.47, "rev-vdW-DF2": 2.35}, "binding per atom, against free atoms": {"r²SCAN+rVV10": 2.03, "PBEsol": 2.14, "rev-vdW-DF2": 2.07}}, "agreement_on_the_sign": {"heaped less flat, for the whole cluster (positive if flat is lower)": "too close to tell, as a value is within 0.05 eV of zero", "binding per atom, against lone adatoms": "all 3 methods agree"}, "structures_in_r²SCAN+rVV10": {"surface_cell_ang": [[12.86, 0.0], [-2.05, 12.69]], "flat": {"shape": "planar", "raised_atoms": 0, "distances_between_neighbours_ang": [2.68, 2.73, 3.29], "each_atom's_nearest_in_the_slab_ang": ["H 2.95", "H 3.00, H 3.32", "O 3.05, O 3.40"], "heights_over_the_clean_slab's_highest_atom_but_H_ang": [2.84, 1.63, 1.48], "largest_move_of_a_slab_atom_but_H_ang": 0.39, "bader_charge_e": 0.15, "atoms'_Hirshfeld_moments_muB": [0.1, -0.3, 0.3], "moment_of_the_cell_muB": 0.0, "highest_filled_and_lowest_empty_level_on_the_mesh_from_the_vacuum_eV": [-5.16, -3.93], "binding_within_the_cluster_lifted_off_and_frozen_eV": 5.47, "binding_of_that_frozen_cluster_to_the_slab_eV": 0.61, "distance_to_its_periodic_image_ang": 10.1, "atoms_from_its_middle_ang": ["Sn 0.56 1.00 0.86", "Sn -1.72 0.28 -0.36", "Sn 1.16 -1.28 -0.50"], "nearest_slab_atoms_ang": ["H 0.24 2.68 -1.54", "H -4.55 0.16 -1.35", "O 0.00 -1.16 -3.32", "O -1.50 -2.84 -1.93"]}, "heaped": {"shape": "planar", "raised_atoms": 1, "distances_between_neighbours_ang": [2.66, 2.72, 3.32], "each_atom's_nearest_in_the_slab_ang": ["H 3.89", "O 2.99, O 3.18", "H 2.84, O 3.25"], "heights_over_the_clean_slab's_highest_atom_but_H_ang": [3.0, 1.69, 1.78], "largest_move_of_a_slab_atom_but_H_ang": 0.43, "bader_charge_e": 0.1, "atoms'_Hirshfeld_moments_muB": [0.0, 0.1, -0.2], "moment_of_the_cell_muB": 0.0, "highest_filled_and_lowest_empty_level_on_the_mesh_from_the_vacuum_eV": [-4.79, -3.55], "binding_within_the_cluster_lifted_off_and_frozen_eV": 5.46, "binding_of_that_frozen_cluster_to_the_slab_eV": 0.55, "distance_to_its_periodic_image_ang": 10.0, "atoms_from_its_middle_ang": ["Sn 0.52 1.01 0.84", "Sn 1.21 -1.27 -0.47", "Sn -1.73 0.26 -0.38"], "nearest_slab_atoms_ang": ["H -4.32 0.32 -1.53", "O -1.05 -2.45 -2.03", "O 0.30 -0.88 -3.49"]}}, "lone_adatom": {"binding_against_the_free_atom_eV": {"r²SCAN+rVV10": 0.77, "PBEsol": 0.72, "rev-vdW-DF2": 0.7}, "in_r²SCAN+rVV10": {"each_atom's_nearest_in_the_slab_ang": ["O 2.39, H 2.74"], "heights_over_the_clean_slab's_highest_atom_but_H_ang": [1.9], "largest_move_of_a_slab_atom_but_H_ang": 0.51, "bader_charge_e": 0.09, "atoms'_Hirshfeld_moments_muB": [1.7], "moment_of_the_cell_muB": 2.0, "highest_filled_and_lowest_empty_level_on_the_mesh_from_the_vacuum_eV": [-4.47, -2.6]}}, "free_atom's_unpaired_electrons": {"r²SCAN+rVV10": 2.0, "PBEsol": 2.0, "rev-vdW-DF2": 2.0, "HSE06+D3(BJ)": 2.0}, "clean_slab_in_r²SCAN+rVV10": {"band_edges_from_the_vacuum_on_a_2x2_mesh_through_Gamma_eV": [-8.31, -1.59]}, "other_runs": "Those of the lone adatom, the clean slab and the other references are in this pair's record of two atoms, and each smaller cluster's in its own.", "notes_on_the_results": {"doubts": ["Under the heaped cluster, a slab atom over 4.5 Å away moved by 1.5 Å, so its energy may include a change of the surface itself.", "The program questioned the state or energy of the free atom in PBEsol (fractionally_occupied_shell) and the free atom in rev-vdW-DF2 (fractionally_occupied_shell)."]}, "run_times": ["relaxations with a learned potential, and not DFT, 4 runs (115 atoms): 1 to 19 s each on one shared H100.", "search for a cluster's structures on the learned potential PET-MAD-S v1.6.0 (115 atoms): 866 s on 8 vCPUs (AMD EPYC).", "search for a cluster's structures on the learned potential PET-OMat-S v1.0.0 (115 atoms): 776 s on 8 vCPUs (Intel Xeon).", "r²SCAN+rVV10 points of a first look at a cluster, in the DFT code, 7 runs (115 atoms): 89 to 825 s each on 8 vCPUs (AMD EPYC, Intel Xeon).", "r²SCAN+rVV10 points of a first look at a cluster (first steps chosen on PET-MAD-S v1.6.0, corrected to them), in the DFT code, 5 runs (115 atoms): 156 to 387 s each on 8 vCPUs (AMD EPYC, Intel Xeon).", "r²SCAN+rVV10 points of a first look at a cluster (first steps chosen on PET-OMat-S v1.0.0, corrected to them), in the DFT code, 5 runs (115 atoms): 260 to 785 s each on 8 vCPUs (AMD EPYC 9755, Intel Xeon).", "r²SCAN+rVV10 points that relax a cluster, in the DFT code, 6 runs (115 atoms): 80 to 483 s each on 8 vCPUs (AMD EPYC, Intel Xeon).", "r²SCAN+rVV10 points that relax a cluster (first steps chosen on PET-OMat-S v1.0.0, corrected to them), in the DFT code, 2 runs (115 atoms): 196 to 850 s each on 8 vCPUs (AMD EPYC, Intel Xeon).", "r²SCAN+rVV10 points that relax a cluster, with the search for lower states, in the DFT code, 3 runs (115 atoms): 309 to 1,033 s each on 16 vCPUs (AMD EPYC).", "PBEsol points that relax a cluster, with the search for lower states, in the DFT code, 2 runs (115 atoms): 475 to 983 s each on 16 vCPUs (Intel Xeon).", "rev-vdW-DF2 points that relax a cluster, with the search for lower states, in the DFT code, 2 runs (115 atoms): 297 to 587 s each on 16 vCPUs (Intel Xeon, Intel Xeon 6975P-C).", "r²SCAN+rVV10 single points of a cluster lifted off its slab, with the search for lower states, in the DFT code, 2 runs (3 atoms): 103 to 105 s each on 8 vCPUs (AMD EPYC 9755)."]}